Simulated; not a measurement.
{"series": "Wet etching by water, helped by H₃PO₄, with 3 further water molecules: Si(OH)₂ in a ring of O and SiH₂", "what_changes": "the ring's size", "about": "These values are gathered from the members' own records, and the series may have further members that aren't given here. A pair of members is compared in the methods that have both. The methods disagree on it if two put it in opposite orders, each by more than any stated margin, and it's otherwise too close to tell if one is within that margin. Signs are counted likewise. A percentage is null where the mean size is within the margin. Agreement between methods doesn't show that they're right.", "quantities": [{"quantity": "the free-energy barrier at 25 °C, in kJ/mol, as the largest rise from the separate reactants, their complex or an intermediate", "methods_and_checks": ["Each cluster is a free molecule, whose name gives the bond that breaks after a dash, or as atoms 1 and 2 of its SMILES, and one step's rate isn't a film's etch rate. The functionals' values are def2-TZVPD single points by PySCF 2.15.1, in SMD water unless another continuum is named, on B3LYP-D4's structures, which a learned potential proposed, and with B3LYP-D4's vibrations. Any CCSD(T) is Psi4 1.11's DLPNO, with MP2's correction to the basis limit and ωB97M-V's solvation. The separate reactants are the cluster alone, and the etchant with its waters, each at 1 mol/L but for water, which is pure. Every method's barrier is along the path whose top is the lowest found by ωB97M-V, though it may start from a minimum beside that path, and every method's highest free energy is on that same path, which needn't be the lowest by the other methods. These calculations missed their check against measurements. ωB97M-V's barriers are 13 kJ/mol (17%) off on average for molecules in water, and order 49 of 53 clearly different pairs rightly, but its differences are about as far off as the measured ones are large. Against films' etch rates it's 27 kJ/mol (30%) off for Si, Ge and their compounds, and 44 (54%) too low for metals' oxides. It orders only 24 of 35 clear pairs of films rightly, and wrongly makes nitride faster than silica in dilute HF, and Ge slower than Si in H₂O₂.", "Water's own path also runs in such a bath, so a barrier above water's doesn't mean that this etchant slows the step."], "members": [{"member": "Si(OH)₂–O in the ring Si(OH)₂O(SiH₂O)", "note": "Associative.", "ωB97M-V": 32.6, "PBE0-D3(BJ)": 34.5, "r²SCAN-D4": 32.5, "LC-ωPBE-D3(BJ)": 37.2, "ωB97M-V in C-PCM": 29.5}, {"member": "Si(OH)₂–O in the ring Si(OH)₂O(SiH₂O)₂", "note": "Associative.", "ωB97M-V": 83.0, "PBE0-D3(BJ)": 73.7, "r²SCAN-D4": 67.7, "LC-ωPBE-D3(BJ)": 77.9, "ωB97M-V in C-PCM": 88.5}, {"member": "Si(OH)₂–O in the ring Si(OH)₂O(SiH₂O)₃", "note": "Associative.", "ωB97M-V": 93.9, "PBE0-D3(BJ)": 94.5, "r²SCAN-D4": 86.1, "LC-ωPBE-D3(BJ)": 93.3, "ωB97M-V in C-PCM": 105.3}, {"member": "Si(OH)₂–O in the ring Si(OH)₂O(SiH₂O)₄", "note": "Associative.", "ωB97M-V": 88.8, "PBE0-D3(BJ)": 86.9, "r²SCAN-D4": 82.2, "LC-ωPBE-D3(BJ)": 83.3, "ωB97M-V in C-PCM": 99.9}], "agreement": {"margin": 4.0, "all methods": {"on_each_member's_sign": {"agree": 4, "disagree": 0}, "on_each_pair's_order": {"agree": 5, "disagree": 0, "too_close_to_tell": 1}}, "PBE0-D3(BJ) against ωB97M-V": {"on_each_member's_sign": {"agree": 4, "disagree": 0}, "on_each_pair's_order": {"agree": 6, "disagree": 0}, "mean_difference": -2.17, "mean_absolute_difference_as_percent_of_the_mean_size": 4.6, "mean_absolute_difference_in_changes_between_members_as_percent_of_their_mean_size": 19.0}, "r²SCAN-D4 against ωB97M-V": {"on_each_member's_sign": {"agree": 4, "disagree": 0}, "on_each_pair's_order": {"agree": 5, "disagree": 0, "too_close_to_tell": 1}, "mean_difference": -7.45, "mean_absolute_difference_as_percent_of_the_mean_size": 10.0, "mean_absolute_difference_in_changes_between_members_as_percent_of_their_mean_size": 24.7}, "LC-ωPBE-D3(BJ) against ωB97M-V": {"on_each_member's_sign": {"agree": 4, "disagree": 0}, "on_each_pair's_order": {"agree": 6, "disagree": 0}, "mean_difference": -1.65, "mean_absolute_difference_as_percent_of_the_mean_size": 5.3, "mean_absolute_difference_in_changes_between_members_as_percent_of_their_mean_size": 18.3}, "ωB97M-V in C-PCM against ωB97M-V": {"on_each_member's_sign": {"agree": 4, "disagree": 0}, "on_each_pair's_order": {"agree": 6, "disagree": 0}, "mean_difference": 6.22, "mean_absolute_difference_as_percent_of_the_mean_size": 10.4, "mean_absolute_difference_in_changes_between_members_as_percent_of_their_mean_size": 25.9}}}, {"quantity": "the path's highest free energy above the separate reactants at 25 °C, in kJ/mol", "methods_and_checks": ["Each cluster is a free molecule, whose name gives the bond that breaks after a dash, or as atoms 1 and 2 of its SMILES, and one step's rate isn't a film's etch rate. The functionals' values are def2-TZVPD single points by PySCF 2.15.1, in SMD water unless another continuum is named, on B3LYP-D4's structures, which a learned potential proposed, and with B3LYP-D4's vibrations. Any CCSD(T) is Psi4 1.11's DLPNO, with MP2's correction to the basis limit and ωB97M-V's solvation. The separate reactants are the cluster alone, and the etchant with its waters, each at 1 mol/L but for water, which is pure. Every method's barrier is along the path whose top is the lowest found by ωB97M-V, though it may start from a minimum beside that path, and every method's highest free energy is on that same path, which needn't be the lowest by the other methods. These calculations missed their check against measurements. ωB97M-V's barriers are 13 kJ/mol (17%) off on average for molecules in water, and order 49 of 53 clearly different pairs rightly, but its differences are about as far off as the measured ones are large. Against films' etch rates it's 27 kJ/mol (30%) off for Si, Ge and their compounds, and 44 (54%) too low for metals' oxides. It orders only 24 of 35 clear pairs of films rightly, and wrongly makes nitride faster than silica in dilute HF, and Ge slower than Si in H₂O₂.", "Water's own path also runs in such a bath, so a barrier above water's doesn't mean that this etchant slows the step."], "members": [{"member": "Si(OH)₂–O in the ring Si(OH)₂O(SiH₂O)", "ωB97M-V": 32.6, "PBE0-D3(BJ)": 34.3, "r²SCAN-D4": 28.2, "LC-ωPBE-D3(BJ)": 37.2, "ωB97M-V in C-PCM": 29.5}, {"member": "Si(OH)₂–O in the ring Si(OH)₂O(SiH₂O)₂", "ωB97M-V": 83.0, "PBE0-D3(BJ)": 73.7, "r²SCAN-D4": 67.7, "LC-ωPBE-D3(BJ)": 77.9, "ωB97M-V in C-PCM": 88.5}, {"member": "Si(OH)₂–O in the ring Si(OH)₂O(SiH₂O)₃", "ωB97M-V": 93.9, "PBE0-D3(BJ)": 94.5, "r²SCAN-D4": 86.1, "LC-ωPBE-D3(BJ)": 93.3, "ωB97M-V in C-PCM": 105.3}, {"member": "Si(OH)₂–O in the ring Si(OH)₂O(SiH₂O)₄", "ωB97M-V": 88.8, "PBE0-D3(BJ)": 86.9, "r²SCAN-D4": 82.2, "LC-ωPBE-D3(BJ)": 83.3, "ωB97M-V in C-PCM": 99.9}], "agreement": {"margin": 4.0, "all methods": {"on_each_member's_sign": {"agree": 4, "disagree": 0}, "on_each_pair's_order": {"agree": 5, "disagree": 0, "too_close_to_tell": 1}}, "PBE0-D3(BJ) against ωB97M-V": {"on_each_member's_sign": {"agree": 4, "disagree": 0}, "on_each_pair's_order": {"agree": 6, "disagree": 0}, "mean_difference": -2.22, "mean_absolute_difference_as_percent_of_the_mean_size": 4.5, "mean_absolute_difference_in_changes_between_members_as_percent_of_their_mean_size": 18.7}, "r²SCAN-D4 against ωB97M-V": {"on_each_member's_sign": {"agree": 4, "disagree": 0}, "on_each_pair's_order": {"agree": 5, "disagree": 0, "too_close_to_tell": 1}, "mean_difference": -8.53, "mean_absolute_difference_as_percent_of_the_mean_size": 11.4, "mean_absolute_difference_in_changes_between_members_as_percent_of_their_mean_size": 17.9}, "LC-ωPBE-D3(BJ) against ωB97M-V": {"on_each_member's_sign": {"agree": 4, "disagree": 0}, "on_each_pair's_order": {"agree": 6, "disagree": 0}, "mean_difference": -1.65, "mean_absolute_difference_as_percent_of_the_mean_size": 5.3, "mean_absolute_difference_in_changes_between_members_as_percent_of_their_mean_size": 18.3}, "ωB97M-V in C-PCM against ωB97M-V": {"on_each_member's_sign": {"agree": 4, "disagree": 0}, "on_each_pair's_order": {"agree": 6, "disagree": 0}, "mean_difference": 6.22, "mean_absolute_difference_as_percent_of_the_mean_size": 10.4, "mean_absolute_difference_in_changes_between_members_as_percent_of_their_mean_size": 25.9}}}]}